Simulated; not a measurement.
{"subject": "Diffusion of B in place of Si, with one Si vacancy, along the (211) twin boundary of MoSi2 (C11b)", "series": ["Vacancies, alone or with a guest, diffusing along the (211) twin boundary of MoSi2 (C11b), in which the moving element changes", "Diffusion of B in place of Si, with one Si vacancy, along grain boundaries of MoSi2 (C11b), in which the boundary changes"], "method": "Plane-wave PAW r²SCAN, at a cutoff of 450 eV, with no spin–orbit coupling, zero-point energy, tunnelling or entropy. The periodic cell has 162 sites and one defect, 8.4 Å from its images. Its size is fixed, as are the atoms at its second boundary, 12.9 Å away. The perfect crystal's cell has 81 sites, and meshes that are about as dense. The perfect crystal's lowest form was also relaxed in r²SCAN in a cell of 432 sites. That changes its lowest energy by -0.71 eV in r²SCAN, -0.61 eV in PBEsol and -0.59 eV in RPBE, and the segregation energies count from there. The perfect crystal's barriers are still the smaller cell's. A learned potential proposed the defect's forms and the hops between them, some of several atoms at once, within about 4.5 Å of the boundary. An optimiser of ours then relaxed on r²SCAN's forces the forms that might be lowest, and the forms and saddles of the lowest routes, aiming at 0.03 eV/Å, on 4 k-points and with a Gaussian smearing of 0.25 eV. Those runs had no spin. It passed by those of the host's hops that the potential, corrected by the case's DFT results, put about 0.3 eV or more under their route's top. Hops in which atoms pass from site to site in a ring round the cell, or that take an antisite about half its width from the rest of the defect, were left out. Each relaxed hop was traced from end to end, in steps that move no atom by more than about 1 Å, so a short one may have no points but its ends and its top. No frequencies were calculated. Each energy is a single point on 27 k-points, with a search for lower electronic states, extrapolated from a smearing of 0.15 eV. There the program solves a few k-points and interpolates to the rest, and the search's trials take a coarser mesh. The other methods are such single points on r²SCAN's deciding structures, on 27 k-points, scaled to their own volume of MoSi2: PBEsol (300 eV, lengths × 0.9978) and RPBE (300 eV, lengths × 1.0101). Lengths, charges and moments are r²SCAN's. A route is a chain of hops that carries B on without end, at least partly along the named direction, and its migration barrier is its highest point over that defect's lowest form. A guest and its vacancy or extra atom travel together, within about half the cell's width, so routes on which they part are left out. Of the host's atoms only Si was sent from site to site, so forms and routes with antisites weren't sought, though any that turned up count. They could raise or lower the barrier. Each migration barrier counts from the lowest state in its own cell, so where the boundary binds the mover it can have a higher one than the crystal and still carry more.", "known_errors": "In random cases without a gap, a second search, twice as hard and on another potential, changed the easiest direction's value by 0.03 eV on average (2% of the mean value), and by over 0.1 eV in 4 of 32, and the other direction's by 0.02 eV on average (1% of the mean value), and by over 0.1 eV in 3 of 32. In tests, mostly of metals' grain boundaries, a new search in a cell of about twice the area changed the easiest direction's value by 0.15 eV on average (8% of the mean value), and by over 0.1 eV in 7 of 12, and the other direction's by 0.13 eV on average (6% of the mean value), and by over 0.1 eV in 3 of 11. One ordered boundary or interface at 0 K isn't a real one, which is more disordered and has many routes. In MoSi2 and WSi2 a defect's energy can converge slowly with the cell's size. So a weak binding's sign may differ at a lower coverage. ", "lab_check": "Too few measurements could be compared to pass or fail our migration barriers in conducting compounds. The mean error of r²SCAN was 1.56 eV for 3 loosely measured activation energies of guests in films of TiN (205% of their size, with all of ours too high). Such measurements disagree widely, and a film may have open gaps between its grains.", "clean_boundary": {"method": "r²SCAN", "crystal": "C11b", "disorientation_deg": 42.11, "energy_J_m2": 1.551, "excess_volume_A": 0.22, "work_of_separation_J_m2": 3.24, "roomiest_hole_radius_A": 2.23, "roomiest_hole_radius_in_the_bulk_A": 1.73, "repeat_in_coincidence_cells": 1, "found_by": "A search of 886 trials on interatomic potentials, ranked by the learned PET-MAD, varied the grains' slide, the boundary's number of atoms and its repeat, at the crystal's composition. r²SCAN relaxed the lowest candidates, and this is the lowest of those that ended soundly, or the simplest that ties with it."}, "doubts": ["Some of these results are doubtful; see the notes after them."], "in_the_perfect_crystal": [{"defect": "B in place of Si, with one Si vacancy", "searched": {"PET-MAD": {"starts": 42, "forms": 14, "paths": 50}, "r²SCAN": {"forms": 12, "paths": 2, "further_tops_looked_at": 2}}, "forms": [{"form": "A", "B": {"neighbours_A": {"Mo": [2.38, 2.51, 2.51, 2.57, 2.77], "Si": [2.41, 2.56, 2.61, 2.61, 2.66]}, "next_atom_beyond_those_A": 3.16, "Voronoi_volume_A3": 12.6, "from_the_nearest_Si_site_A": 0.15, "Bader_charge_e": -0.57}, "emptiest_Si_site_before_it_was_emptied": {"neighbours_A": {"Si": [2.58, 2.63, 2.63, 2.63, 2.63, 3.2, 3.2, 3.2, 3.2], "Mo": [2.6, 2.6, 2.6, 2.6, 2.62]}, "next_atom_beyond_those_A": 4.11, "Voronoi_volume_A3": 13.4}, "nearest_atom_to_that_site_now_A": 2.47, "B_to_that_A": 5.08, "over_the_lowest_form_eV": {"r²SCAN": 0.0}}, {"form": "B", "B": {"neighbours_A": {"Si": [2.4, 2.61, 2.61, 2.62, 2.62], "Mo": [2.5, 2.51, 2.51, 2.51, 2.76]}, "next_atom_beyond_those_A": 3.19, "Voronoi_volume_A3": 12.6, "from_the_nearest_Si_site_A": 0.14, "Bader_charge_e": -0.56}, "emptiest_Si_site_before_it_was_emptied": {"neighbours_A": {"Si": [2.58, 2.63, 2.63, 2.63, 2.63, 3.2, 3.2, 3.2, 3.2], "Mo": [2.6, 2.6, 2.6, 2.6, 2.62]}, "next_atom_beyond_those_A": 4.11, "Voronoi_volume_A3": 13.4}, "nearest_atom_to_that_site_now_A": 2.46, "B_to_that_A": 6.31, "over_the_lowest_form_eV": {"r²SCAN": 0.04}}, {"form": "C", "B": {"neighbours_A": {"Mo": [2.37, 2.52, 2.52, 2.7, 2.76], "Si": [2.43, 2.44, 2.53, 2.54]}, "next_atom_beyond_those_A": 3.08, "Voronoi_volume_A3": 13.5, "from_the_nearest_Si_site_A": 0.21, "Bader_charge_e": -0.6}, "emptiest_Si_site_before_it_was_emptied": {"neighbours_A": {"Si": [2.58, 2.63, 2.63, 2.63, 2.63, 3.2, 3.2, 3.2, 3.2], "Mo": [2.6, 2.6, 2.6, 2.6, 2.62]}, "next_atom_beyond_those_A": 4.11, "Voronoi_volume_A3": 13.4}, "nearest_atom_to_that_site_now_A": 2.47, "B_to_that_A": 2.84, "over_the_lowest_form_eV": {"r²SCAN": 0.08}}, {"form": "D", "B": {"neighbours_A": {"Si": [2.46, 2.59, 2.59, 2.59, 2.59, 3.19, 3.19, 3.19, 3.19], "Mo": [2.55, 2.55, 2.55, 2.55, 2.58]}, "next_atom_beyond_those_A": 4.06, "Voronoi_volume_A3": 12.7, "from_the_nearest_Si_site_A": 0.07, "Bader_charge_e": -0.53}, "emptiest_Si_site_before_it_was_emptied": {"neighbours_A": {"Si": [2.58, 2.63, 2.63, 2.63, 2.63, 3.2, 3.2, 3.2, 3.2], "Mo": [2.6, 2.6, 2.6, 2.6, 2.62]}, "next_atom_beyond_those_A": 4.11, "Voronoi_volume_A3": 13.4}, "nearest_atom_to_that_site_now_A": 2.47, "B_to_that_A": 5.31, "over_the_lowest_form_eV": {"r²SCAN": 0.09}}, {"form": "E", "B": {"neighbours_A": {"Si": [2.39, 2.46, 2.46, 2.7, 2.7], "Mo": [2.44, 2.44, 2.62, 2.62, 2.77]}, "next_atom_beyond_those_A": 3.2, "Voronoi_volume_A3": 12.7, "from_the_nearest_Si_site_A": 0.2, "Bader_charge_e": -0.61}, "emptiest_Si_site_before_it_was_emptied": {"neighbours_A": {"Si": [2.58, 2.63, 2.63, 2.63, 2.63, 3.2, 3.2, 3.2, 3.2], "Mo": [2.6, 2.6, 2.6, 2.6, 2.62]}, "next_atom_beyond_those_A": 4.11, "Voronoi_volume_A3": 13.4}, "nearest_atom_to_that_site_now_A": 2.46, "B_to_that_A": 3.06, "over_the_lowest_form_eV": {"r²SCAN": 0.1}}, {"form": "F", "B": {"neighbours_A": {"Si": [1.94, 1.94]}, "next_atom_beyond_those_A": 2.35, "Voronoi_volume_A3": 14.6, "from_the_nearest_Si_site_A": 1.64, "Bader_charge_e": -1.54}, "emptiest_Si_site_before_it_was_emptied": {"neighbours_A": {"Si": [2.58, 2.63, 2.63, 2.63, 2.63, 3.2, 3.2, 3.2, 3.2], "Mo": [2.6, 2.6, 2.6, 2.6, 2.62]}, "next_atom_beyond_those_A": 4.11, "Voronoi_volume_A3": 13.4}, "nearest_atom_to_that_site_now_A": 1.68, "B_to_that_A": 1.68, "over_the_lowest_form_eV": {"r²SCAN": 0.24}}], "main_hops": [{"hop": 1, "between_forms": ["E", "F"], "atoms_that_move_A": [["B", 1.59]], "B_at_the_top": {"neighbours_A": {"Si": [1.98, 1.98], "Mo": [2.34, 2.34, 2.52]}, "next_atom_beyond_those_A": 2.99, "Voronoi_volume_A3": 14.4, "Bader_charge_e": -1.37}, "top_over_its_two_ends_eV": {"r²SCAN": [0.14, 0.0]}, "top_over_the_lowest_form_eV": {"r²SCAN": 0.24}}, {"hop": 2, "between_forms": ["C", "E"], "atoms_that_move_A": [["Si", 2.44]], "Si_at_the_top": {"neighbours_A": {"Mo": [2.36, 2.45, 2.69], "Si": [2.39, 2.73, 2.86], "B": [2.6]}, "next_atom_beyond_those_A": 3.0, "Voronoi_volume_A3": 16.2, "Bader_charge_e": 0.07}, "top_over_its_two_ends_eV": {"r²SCAN": [0.54, 0.52]}, "top_over_the_lowest_form_eV": {"r²SCAN": 0.61}}], "lowest_route_in_any_direction": {"hops_in_a_repeat": 6, "repeat_A": 3.2, "highest_hop": 2, "migration_barrier_eV": {"r²SCAN": 0.61, "PBEsol": 0.61, "RPBE": 0.55}}}], "at_the_boundary": [{"defect": "B in place of Si, with one Si vacancy", "searched": {"PET-MAD": {"starts": 169, "forms": 203, "paths": 1122}, "r²SCAN": {"forms": 16, "paths": 14, "further_tops_looked_at": 52}}, "forms": [{"form": "A", "B": {"height_A": 0.01, "neighbours_A": {"Si": [2.22, 2.23, 2.49, 2.72, 2.77], "Mo": [2.34, 2.34, 2.37, 2.55]}, "next_atom_beyond_those_A": 3.25, "Voronoi_volume_A3": 11.7, "from_the_nearest_Si_site_A": 0.16, "Bader_charge_e": -0.72}, "emptiest_Si_site_before_it_was_emptied": {"height_A": 1.23, "neighbours_A": {"Si": [2.45, 2.5, 2.61, 2.68, 2.73], "Mo": [2.47, 2.61, 2.61, 2.67]}, "next_atom_beyond_those_A": 3.04, "Voronoi_volume_A3": 13.9}, "nearest_atom_to_that_site_now_A": 2.27, "B_to_that_A": 4.32, "over_the_lowest_form_eV": {"r²SCAN": 0.0}}, {"form": "B", "B": {"height_A": 0.05, "neighbours_A": {"Si": [2.24, 2.29, 2.43, 2.63, 2.78], "Mo": [2.37, 2.38, 2.38, 2.44]}, "next_atom_beyond_those_A": 3.41, "Voronoi_volume_A3": 11.7, "from_the_nearest_Si_site_A": 0.05, "Bader_charge_e": -0.66}, "emptiest_Si_site_before_it_was_emptied": {"height_A": 1.23, "neighbours_A": {"Si": [2.45, 2.5, 2.61, 2.68, 2.73], "Mo": [2.47, 2.61, 2.61, 2.67]}, "next_atom_beyond_those_A": 3.04, "Voronoi_volume_A3": 13.9}, "nearest_atom_to_that_site_now_A": 2.23, "B_to_that_A": 4.32, "over_the_lowest_form_eV": {"r²SCAN": 0.08}}, {"form": "C", "B": {"height_A": 0.96, "neighbours_A": {"Si": [2.12, 2.16], "Mo": [2.2, 2.22, 2.22]}, "next_atom_beyond_those_A": 2.99, "Voronoi_volume_A3": 12.6, "from_the_nearest_Si_site_A": 0.97, "Bader_charge_e": -0.97}, "emptiest_Si_site_before_it_was_emptied": {"height_A": 0.0, "neighbours_A": {"Si": [2.41, 2.41, 2.55, 2.77, 2.77], "Mo": [2.45, 2.49, 2.49, 2.5]}, "next_atom_beyond_those_A": 3.4, "Voronoi_volume_A3": 13.2}, "nearest_atom_to_that_site_now_A": 2.18, "B_to_that_A": 3.45, "over_the_lowest_form_eV": {"r²SCAN": 0.74}}, {"form": "D", "B": {"height_A": 1.14, "neighbours_A": {"Si": [2.2, 2.27, 2.28, 2.35, 2.55], "Mo": [2.29, 2.44, 2.47]}, "next_atom_beyond_those_A": 3.29, "Voronoi_volume_A3": 11.4, "from_the_nearest_Si_site_A": 0.75, "Bader_charge_e": -0.79}, "emptiest_Si_site_before_it_was_emptied": {"height_A": 0.0, "neighbours_A": {"Si": [2.41, 2.41, 2.55, 2.77, 2.77], "Mo": [2.45, 2.49, 2.49, 2.5]}, "next_atom_beyond_those_A": 3.4, "Voronoi_volume_A3": 13.2}, "nearest_atom_to_that_site_now_A": 1.99, "B_to_that_A": 4.04, "host_atoms_well_off_their_sites": 1, "over_the_lowest_form_eV": {"r²SCAN": 0.93}}], "main_hops": [{"hop": 1, "between_forms": ["C", "D"], "atoms_that_move_A": [["Si", 2.2], ["Si", 1.99], ["Si", 1.96], ["B", 1.33]], "B_at_the_top": {"height_A": 1.44, "neighbours_A": {"Si": [2.08, 2.14, 2.17, 2.74], "Mo": [2.31, 2.43, 2.47]}, "next_atom_beyond_those_A": 3.03, "Voronoi_volume_A3": 12.3, "Bader_charge_e": -1.16}, "top_over_its_two_ends_eV": {"r²SCAN": [0.78, 0.59]}, "top_over_the_lowest_form_eV": {"r²SCAN": 1.52}}], "lowest_route_along_[1-20]": {"hops_in_a_repeat": 11, "repeat_A": {"[1-20]": 5.01, "[21-5]": 3.97}, "highest_hop": 1, "migration_barrier_eV": {"r²SCAN": 1.52, "PBEsol": 1.74, "RPBE": 1.51}}, "lowest_route_along_[21-5]": {"hops_in_a_repeat": 11, "repeat_A": {"[1-20]": 5.01, "[21-5]": 3.97}, "highest_hop": 1, "migration_barrier_eV": {"r²SCAN": 1.52, "PBEsol": 1.74, "RPBE": 1.51}}}], "result": {"in the perfect crystal": {"migration_barrier_eV": {"r²SCAN": 0.61, "PBEsol": 0.61, "RPBE": 0.55}}, "along [1-20]": {"migration_barrier_eV": {"r²SCAN": 1.52, "PBEsol": 1.74, "RPBE": 1.51}}, "along [21-5]": {"migration_barrier_eV": {"r²SCAN": 1.52, "PBEsol": 1.74, "RPBE": 1.51}}, "segregation_energy_eV_negative_if_bound": {"r²SCAN": -2.02, "PBEsol": -1.93, "RPBE": -1.76}, "easiest_direction_less_the_perfect_crystal_eV": {"r²SCAN": 0.9, "PBEsol": 1.12, "RPBE": 0.95}, "agreement": "The methods agree on the sign. In r²SCAN, PBEsol and RPBE the migration barrier is higher along the boundary. They span 0.22 eV, or 20% of the largest.", "log10_rates": {"about": "The common logarithm of (kT/h) exp(−E/kT), per second, with that migration barrier as E. The prefactor is assumed, and entropies and correlation are left out, so it may be off by a few powers of ten. It's for a defect that is already there.", "at_100_C": {"easiest direction": {"r²SCAN": -7.6, "PBEsol": -10.6, "RPBE": -7.5, "spread": 3.1}, "perfect crystal": {"r²SCAN": 4.7, "PBEsol": 4.7, "RPBE": 5.5, "spread": 0.8}}, "at_400_C": {"easiest direction": {"r²SCAN": 1.8, "PBEsol": 0.1, "RPBE": 1.8, "spread": 1.7}, "perfect crystal": {"r²SCAN": 8.6, "PBEsol": 8.6, "RPBE": 9.0, "spread": 0.4}}}}, "structures": {"of": "B in place of Si, with one Si vacancy, at the boundary, relaxed in r²SCAN", "cell_A": [[9.3072, 3.9741, 0.0], [-2.8638, 7.9482, 0.0], [0.0, 0.0, 25.7905]], "boundary_at_z_A": 12.9, "symbols": "Mo Mo Mo Mo Mo Mo Mo Mo Mo Si Si Si Si Si Si Si Si Si Si Si Si Si Si Si Si Si Si Mo Mo Mo Mo Mo Mo Mo Mo Mo Mo Mo Mo Mo Mo Mo Mo Mo Mo Mo Mo Mo Mo Mo Mo Mo Mo Mo Mo Mo Mo Mo Mo Mo Mo Mo Mo Mo Mo Mo Mo Mo Mo Mo Mo Mo Si Si Si Si Si Si Si Si Si Si Si Si Si Si Si Si Si Si Si Si Si Si Si Si Si Si Si Si Si Si Si Si Si Si Si Si Si Si Si Si Si Si Si Si Si Si Si Si Si Si Si Si Si Si Si Si Si Si Si Si Si Si Si Si Si Si Si Si Si Si Si Si Si Si Si Si Si Si Si Si Si Si Si Si Si Si Si Si B", "lowest_form_A": [[2.23, -1.09, 0.0], [6.46, -0.9, 1.56], [6.46, -0.9, 24.23], [4.38, 2.89, 0.0], [8.61, 3.08, 1.56], [8.61, 3.08, 24.23], [6.52, 6.86, 0.0], [10.75, 7.05, 1.56], [10.75, 7.05, 24.23], [2.42, 1.41, 0.0], [4.62, 0.12, 0.0], [4.27, -2.28, 1.23], [1.44, 0.48, 1.99], [1.44, 0.48, 23.8], [4.27, -2.28, 24.56], [4.56, 5.38, 0.0], [6.77, 4.1, 0.0], [6.42, 1.69, 1.23], [3.59, 4.45, 1.99], [3.59, 4.45, 23.8], [6.42, 1.69, 24.56], [6.71, 9.36, 0.0], [8.92, 8.07, 0.0], [8.56, 5.66, 1.23], [5.74, 8.43, 1.99], [5.74, 8.43, 23.8], [8.56, 5.66, 24.56], [3.56, -0.66, 2.95], [0.71, -0.4, 4.34], [4.99, -0.14, 5.76], [2.12, 0.12, 7.18], [6.4, 0.38, 8.57], [3.56, 0.63, 10.01], [0.68, 0.92, 11.41], [4.95, 1.06, 12.9], [0.76, 0.89, 14.37], [3.64, 0.65, 15.82], [6.49, 0.4, 17.19], [2.18, 0.13, 18.62], [5.04, -0.13, 20.02], [0.74, -0.39, 21.45], [3.58, -0.65, 22.84], [5.71, 3.32, 2.95], [2.85, 3.58, 4.34], [7.15, 3.84, 5.76], [4.27, 4.1, 7.16], [8.56, 4.36, 8.57], [5.71, 4.6, 9.97], [2.82, 4.88, 11.38], [7.08, 5.06, 12.89], [2.9, 4.9, 14.4], [5.78, 4.63, 15.82], [8.64, 4.37, 17.19], [4.33, 4.11, 18.63], [7.19, 3.85, 20.02], [2.88, 3.58, 21.45], [5.73, 3.32, 22.84], [7.86, 7.29, 2.95], [5.0, 7.55, 4.34], [9.29, 7.82, 5.77], [6.42, 8.07, 7.16], [10.72, 8.33, 8.59], [7.86, 8.57, 9.97], [4.9, 8.8, 11.32], [9.4, 9.06, 12.93], [5.06, 8.85, 14.4], [7.94, 8.61, 15.83], [10.79, 8.34, 17.2], [6.48, 8.08, 18.63], [9.34, 7.82, 20.02], [5.03, 7.56, 21.45], [7.88, 7.3, 22.84], [3.61, 1.92, 2.47], [5.7, 0.74, 3.44], [5.73, -1.79, 3.86], [2.84, 1.01, 4.86], [2.86, -1.53, 5.28], [4.99, -2.71, 6.24], [2.12, 2.7, 6.72], [4.27, 1.51, 7.67], [4.27, -1.03, 8.13], [1.39, 1.76, 9.09], [1.38, -0.78, 9.59], [3.47, -1.91, 10.56], [5.66, -0.54, 11.05], [2.88, 2.29, 11.69], [2.72, -0.26, 12.76], [2.95, 2.27, 14.1], [5.73, -0.52, 14.72], [3.6, -1.9, 15.27], [1.5, -0.75, 16.24], [1.47, 1.78, 16.7], [4.35, -1.02, 17.68], [4.33, 1.53, 18.11], [2.18, 2.71, 19.08], [5.04, -2.7, 19.55], [2.9, -1.52, 20.51], [2.88, 1.02, 20.94], [5.75, -1.79, 21.93], [5.72, 0.74, 22.35], [3.62, 1.92, 23.33], [5.76, 5.89, 2.46], [7.85, 4.71, 3.44], [7.88, 2.18, 3.86], [4.99, 4.99, 4.85], [5.01, 2.44, 5.27], [7.14, 1.26, 6.24], [4.28, 6.67, 6.71], [6.42, 5.49, 7.66], [6.43, 2.94, 8.1], [3.54, 5.76, 9.09], [3.58, 3.23, 9.5], [5.67, 2.03, 10.45], [7.89, 3.47, 10.89], [5.02, 6.26, 11.66], [6.9, 2.58, 12.88], [4.72, 3.85, 12.85], [5.12, 6.29, 14.1], [7.94, 3.49, 14.84], [5.75, 2.03, 15.3], [3.66, 3.24, 16.28], [3.62, 5.78, 16.68], [6.49, 2.96, 17.68], [6.47, 5.5, 18.11], [4.33, 6.68, 19.07], [7.19, 1.27, 19.54], [5.04, 2.45, 20.51], [5.03, 4.99, 20.94], [7.9, 2.19, 21.93], [7.87, 4.72, 22.35], [5.77, 5.9, 23.33], [7.9, 9.87, 2.46], [9.99, 8.69, 3.44], [10.02, 6.16, 3.86], [7.14, 8.96, 4.85], [7.16, 6.42, 5.27], [9.29, 5.24, 6.24], [6.42, 10.65, 6.72], [8.57, 9.47, 7.68], [8.56, 6.94, 8.14], [5.72, 9.73, 9.11], [5.72, 7.2, 9.49], [7.82, 6.03, 10.49], [10.02, 7.46, 10.92], [8.96, 6.61, 12.93], [6.94, 8.05, 12.64], [7.32, 10.2, 13.93], [10.1, 7.49, 14.86], [7.9, 6.02, 15.3], [5.81, 7.22, 16.27], [5.77, 9.74, 16.69], [8.64, 6.94, 17.68], [8.63, 9.48, 18.11], [6.48, 10.66, 19.08], [9.34, 5.24, 19.54], [7.19, 6.43, 20.51], [7.18, 8.97, 20.94], [10.05, 6.16, 21.93], [10.02, 8.69, 22.35], [7.92, 9.87, 23.33], [4.88, -1.49, 12.9]], "top_of_the_easiest_route_A": [[2.23, -1.09, 0.0], [6.46, -0.9, 1.56], [6.46, -0.9, 24.23], [4.38, 2.89, 0.0], [8.61, 3.08, 1.56], [8.61, 3.08, 24.23], [6.52, 6.86, 0.0], [10.75, 7.05, 1.56], [10.75, 7.05, 24.23], [2.42, 1.41, 0.0], [4.62, 0.12, 0.0], [4.27, -2.28, 1.23], [1.44, 0.48, 1.99], [1.44, 0.48, 23.8], [4.27, -2.28, 24.56], [4.56, 5.38, 0.0], [6.77, 4.1, 0.0], [6.42, 1.69, 1.23], [3.59, 4.45, 1.99], [3.59, 4.45, 23.8], [6.42, 1.69, 24.56], [6.71, 9.36, 0.0], [8.92, 8.07, 0.0], [8.56, 5.66, 1.23], [5.74, 8.43, 1.99], [5.74, 8.43, 23.8], [8.56, 5.66, 24.56], [3.58, -0.65, 2.95], [0.73, -0.4, 4.34], [5.03, -0.13, 5.77], [2.17, 0.12, 7.17], [6.47, 0.38, 8.58], [3.61, 0.67, 10.02], [0.65, 0.87, 11.32], [5.09, 1.11, 12.82], [0.65, 0.88, 14.48], [3.6, 0.64, 15.83], [6.44, 0.39, 17.21], [2.14, 0.13, 18.64], [5.01, -0.13, 20.03], [0.72, -0.39, 21.46], [3.57, -0.65, 22.84], [5.72, 3.32, 2.95], [2.87, 3.58, 4.34], [7.17, 3.84, 5.75], [4.31, 4.09, 7.16], [8.61, 4.36, 8.55], [5.76, 4.6, 9.95], [2.93, 4.82, 11.42], [7.08, 5.06, 12.9], [2.82, 4.89, 14.39], [5.72, 4.61, 15.81], [8.58, 4.36, 17.23], [4.29, 4.1, 18.62], [7.15, 3.84, 20.03], [2.86, 3.58, 21.46], [5.72, 3.32, 22.84], [7.87, 7.3, 2.95], [5.02, 7.55, 4.34], [9.32, 7.82, 5.76], [6.46, 8.07, 7.15], [10.77, 8.34, 8.58], [7.92, 8.6, 9.95], [5.05, 8.82, 11.33], [9.24, 8.98, 12.9], [5.01, 8.82, 14.45], [7.87, 8.59, 15.84], [10.73, 8.35, 17.24], [6.44, 8.07, 18.64], [9.31, 7.82, 20.04], [5.01, 7.55, 21.45], [7.86, 7.3, 22.84], [3.62, 1.92, 2.46], [5.71, 0.74, 3.44], [5.74, -1.79, 3.86], [2.87, 1.01, 4.85], [2.89, -1.52, 5.27], [5.03, -2.71, 6.23], [2.16, 2.7, 6.71], [4.31, 1.52, 7.68], [4.32, -1.0, 8.14], [1.45, 1.76, 9.1], [1.5, -0.74, 9.52], [3.58, -1.93, 10.54], [5.81, -0.52, 10.95], [4.55, -1.32, 12.88], [2.68, 0.71, 12.86], [5.74, -0.5, 14.86], [3.52, -1.9, 15.28], [1.46, -0.73, 16.29], [1.45, 1.78, 16.7], [4.29, -1.0, 17.65], [4.29, 1.53, 18.11], [2.14, 2.71, 19.08], [5.01, -2.7, 19.56], [2.87, -1.52, 20.52], [2.86, 1.02, 20.94], [5.73, -1.79, 21.93], [5.7, 0.74, 22.35], [3.61, 1.92, 23.33], [5.76, 5.89, 2.45], [7.86, 4.71, 3.43], [7.89, 2.18, 3.86], [5.01, 4.99, 4.85], [5.03, 2.44, 5.27], [7.18, 1.26, 6.23], [4.32, 6.67, 6.7], [6.46, 5.49, 7.66], [6.47, 2.95, 8.08], [3.6, 5.74, 9.08], [3.53, 3.21, 9.51], [5.83, 2.02, 10.45], [7.92, 3.5, 10.91], [5.11, 6.23, 11.69], [7.02, 2.58, 12.9], [4.79, 3.8, 13.09], [5.04, 6.27, 14.12], [7.9, 3.5, 14.89], [5.64, 2.06, 15.24], [3.55, 3.21, 16.2], [3.56, 5.74, 16.7], [6.43, 2.95, 17.68], [6.43, 5.49, 18.13], [4.29, 6.68, 19.08], [7.15, 1.27, 19.55], [5.01, 2.45, 20.52], [5.0, 4.99, 20.94], [7.88, 2.18, 21.93], [7.85, 4.72, 22.36], [5.76, 5.89, 23.33], [7.91, 9.87, 2.45], [10.01, 8.69, 3.44], [10.04, 6.16, 3.86], [7.17, 8.96, 4.84], [7.18, 6.42, 5.27], [9.32, 5.24, 6.23], [6.46, 10.65, 6.7], [8.6, 9.47, 7.66], [8.61, 6.92, 8.09], [5.75, 9.73, 9.06], [5.8, 7.19, 9.49], [7.85, 6.04, 10.56], [10.0, 7.46, 10.79], [7.23, 10.24, 11.7], [9.99, 6.67, 12.91], [6.95, 7.74, 12.95], [7.2, 10.24, 14.11], [9.96, 7.47, 15.03], [7.83, 6.04, 15.24], [5.76, 7.19, 16.31], [5.71, 9.74, 16.73], [8.59, 6.92, 17.7], [8.58, 9.48, 18.14], [6.44, 10.66, 19.09], [9.3, 5.24, 19.56], [7.16, 6.42, 20.52], [7.15, 8.97, 20.95], [10.03, 6.16, 21.94], [10.0, 8.69, 22.36], [7.91, 9.87, 23.33], [4.01, 2.64, 11.46]]}, "notes_on_the_results": {"doubts": ["For B in place of Si, with one Si vacancy, at the boundary: its highest hop along [1-20] moves 4 atoms at once, by 7.5 Å in all, in a cell only 8.4 Å wide, so its barrier may depend on that width.", "For B in place of Si, with one Si vacancy, at the boundary: its highest hop along [21-5] moves 4 atoms at once, by 7.5 Å in all, in a cell only 8.4 Å wide, so its barrier may depend on that width."]}, "run_times": ["search for forms and paths on the learned potential PET-MAD (161 atoms): 4,527 s on 16 vCPUs (AMD EPYC).", "r²SCAN relaxations of forms, paths and saddles in the DFT code, 16 runs (161 atoms): 9 to 217 s each on one H100.", "force constants on the learned potential PET-MAD, from which DFT's optimiser starts, 9 runs (161 atoms): 49 to 313 s each on 8 vCPUs (AMD EPYC, Intel Xeon).", "search for forms and paths on the learned potential PET-MAD, 17 runs (80 to 161 atoms): 2 to 1,706 s each on 8 vCPUs (AMD EPYC, Intel Xeon).", "r²SCAN single point, with a search for lower electronic states, in the DFT code, 7 runs (161 to 432 atoms): 34 to 69 s each on one H100.", "PBEsol stresses of the perfect crystal, for its lattice, in the DFT code (3 atoms): 20 s on 16 vCPUs (AMD EPYC).", "PBEsol single point, with a search for lower electronic states, in the DFT code, 4 runs (161 to 432 atoms): 16 to 35 s each on one H100.", "RPBE stresses of the perfect crystal, for its lattice, in the DFT code (3 atoms): 19 s on 16 vCPUs (AMD EPYC).", "RPBE single point, with a search for lower electronic states, in the DFT code, 4 runs (161 to 432 atoms): 19 to 32 s each on one H100.", "r²SCAN single point, with a search for lower electronic states, in the DFT code (162 atoms): 27 s on one H200.", "PBEsol single point, with a search for lower electronic states, in the DFT code (162 atoms): 14 s on one H200.", "RPBE single point, with a search for lower electronic states, in the DFT code (162 atoms): 22 s on one H200.", "r²SCAN relaxations of forms, paths and saddles in the DFT code, 5 runs (80 atoms): 239 to 729 s each on 8 vCPUs (AMD EPYC, AMD EPYC 9755).", "r²SCAN single point, with a search for lower electronic states, in the DFT code, 10 runs (80 to 81 atoms): 231 to 466 s each on 8 vCPUs (AMD EPYC, AMD EPYC 9755).", "PBEsol single point, with a search for lower electronic states, in the DFT code, 5 runs (80 to 81 atoms): 78 to 144 s each on 8 vCPUs (AMD EPYC, AMD EPYC 9755, Intel Xeon).", "RPBE single point, with a search for lower electronic states, in the DFT code, 5 runs (80 to 81 atoms): 77 to 296 s each on 8 vCPUs (AMD EPYC, AMD EPYC 9755).", "r²SCAN relaxation (80 atoms): 88 s on 8 vCPUs (AMD EPYC 9755).", "rev-vdW-DF2 stresses of the perfect crystal, for its lattice, in the DFT code (3 atoms): 36 s on 16 vCPUs (Intel Xeon).", "rev-vdW-DF2 single point, with a search for lower electronic states, in the DFT code, 2 runs (80 to 81 atoms): 112 to 154 s each on 8 vCPUs (AMD EPYC, AMD EPYC 9755).", "r²SCAN relaxation (431 atoms): 16 s on one H100.", "rev-vdW-DF2 single point, with a search for lower electronic states, in the DFT code, 2 runs (431 to 432 atoms): 23 to 34 s each on one H100."]}